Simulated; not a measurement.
{"formula": "ZnP2N4", "space_group": "R-3", "property": "elastic stiffness", "method": {"name": "r²SCAN, from the stresses under strains of about 1% with the atoms relaxed, at 0 K", "program": "dft", "known_error": "In our tests of r²SCAN on semiconductors and insulators without moments, the bulk modulus was typically 6% from the measured one (167 crystals), and the shear modulus 4%, mostly too high (57)."}, "notes": ["The constants are the independent ones, in Voigt's notation, with x along a and y in the plane of a and b.", "The first three moduli are a polycrystal's, as Hill's means of Reuss's and Voigt's bounds, and they give the sound speeds and the Debye temperature. The hydrostatic bulk modulus is a single crystal's, in the limit of zero pressure. The minimum conductivity is Cahill's estimate of what vibrations alone would carry in the same solid fully disordered, at high temperature, and isn't the crystal's.", "An elastically stable crystal can still have unstable vibrations.", "The remaining notes are on the crystal's structure and ground state.", "The gap in r²SCAN is typically 20 to 30% too narrow, by our tests."], "structure": {"cell": {"a": 13.271, "c": 8.724}, "sites": [["Zn", "18f", 0.0179, 0.2123, 0.2548], ["P", "18f", 0.004, 0.2024, 0.9173], ["P", "18f", 0.0223, 0.2147, 0.584], ["N", "18f", 0.0031, 0.6509, 0.7524], ["N", "18f", 0.0613, 0.194, 0.7537], ["N", "18f", 0.0886, 0.2122, 0.0568], ["N", "18f", 0.1069, 0.2172, 0.4462]], "relaxed_in": "r²SCAN", "starting_structure": "a guess, made by putting other elements into another crystal's structure, and relaxing or resizing it with learned potentials"}, "values": {"bulk_modulus_GPa": 226, "shear_modulus_GPa": 108, "young_modulus_GPa": 280, "poisson_ratio": 0.29, "elastically_stable": true, "elastic_constants_GPa": {"C11": 372, "C12": 177, "C13": 113, "C33": 487, "C44": 92.7, "C14": 3.2, "C15": 2.2}, "density_g_per_cm3": 4.12, "hydrostatic_bulk_modulus_GPa": 226, "bulk_modulus_bounds_GPa": [226, 226], "shear_modulus_bounds_GPa": [104, 112], "universal_anisotropy_index": 0.35, "bulk_over_shear_modulus": 2.09, "young_moduli_along_x_y_z_GPa": [279, 279, 441], "linear_compressibilities_along_x_y_z_per_TPa": [1.55, 1.55, 1.33], "longitudinal_sound_speed_km_per_s": 9.48, "transverse_sound_speed_km_per_s": 5.12, "mean_sound_speed_km_per_s": 5.72, "debye_temperature_K": 776, "minimum_lattice_thermal_conductivity_W_per_m_K": 2.3}, "ground_state": {"method": "r²SCAN", "program": "dft", "energy_above_hull_meV_per_atom": 0, "magnetic_order": "none"}, "run_times": {"this_property": ["r²SCAN relaxation in a fixed cell for the elastic constants, 5 runs (42 atoms, 54 k-points): from 12 s (3 steps) to 43 s (5 steps) on 16 vCPUs (AMD EPYC), summing to 2.9 min."]}}